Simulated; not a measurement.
{"formula": "MnTe3", "space_group": "P2_1/c", "property": "magnetic ground state among collinear orders", "method": {"name": "r²SCAN+rVV10", "program": "dft", "known_error": "On metals of V to Ni other than oxides and halides in our tests, it told rightly whether a magnet has a net moment or is an antiferromagnet in 82 of 96, made strong magnets' net moments 14% too large on average, and gave moments to 13 of 22 that have no magnetic order. Its competing phases and elements may have used any of our builds. Put on one zero, their energies agreed within 0.13 meV per atom in nine of ten, but about one magnetic run in fifty ended in another state."}, "notes": ["The moments are spins alone, and a site's is that within a sphere whose radius is about 0.4 of its atom's shortest bond.", "A label such as Mn1 counts that element's sites, in the structure's order.", "The values with spin–orbit coupling rest on a further run, with no atom moved and the spins started along c. All the others leave it out.", "Plain r²SCAN's moments in the antiferromagnetic metals that we tested were about right where the measured ones are large, but 1 to 2 μB too high where those are about 2 μB or less. Plain r²SCAN also gives moments, small or large, to many metals that have no magnetic order."], "caution": "Some of these results are doubtful; see the notes after them.", "structure": {"cell": {"a": 8.069, "b": 11.34, "c": 11.637, "beta": 117.85}, "sites": [["Mn", "4e", 0.0018, 0, 0.1662], ["Mn", "4e", 0.0079, 0.2278, 0.5022], ["Te", "4e", 0.2075, 0.6133, 0.2359], ["Te", "4e", 0.21, 0.6144, 0.9004], ["Te", "4e", 0.236, 0.5883, 0.5759], ["Te", "4e", 0.2702, 0.1768, 0.2436], ["Te", "4e", 0.2706, 0.1737, 0.9326], ["Te", "4e", 0.2937, 0.057, 0.5953]], "relaxed_in": "r²SCAN+rVV10", "starting_structure": "a guess, made by putting other elements into another crystal's structure, and relaxing or resizing it with learned potentials"}, "values": {"magnetic_order": "antiferromagnetic", "kind_of_order_is_decided_in_this_method": true, "net_moment_μB_per_formula_unit": 0.0, "site_moments_μB": {"Mn1": [3.84, -3.84], "Mn2": [4.02, -4.02], "Te1": [0.09, -0.09], "Te2": [0.09, -0.09]}, "with_spin_orbit": {"sizes_of_spin_moments_μB": {"Mn": {"from": 3.84, "to": 4.02}}}, "without_it_on_the_same_k_points": {"sizes_of_spin_moments_μB": {"Mn": {"from": 3.84, "to": 4.01}}}, "list_of_orders": [{"order": "parallel spins", "energy_meV_per_magnetic_atom": 0}, {"order": "the ground state's order (spins opposed in all of the Mn1–Mn2 pairs at 3.80 Å, none of the Mn2–Mn2 pairs at 6.47 Å and all of the Mn1–Mn1 pairs at 7.12 Å)", "energy_meV_per_magnetic_atom": 6.6}, {"order": "spins opposed in half of the Mn1–Mn2 pairs at 3.80 Å, all of the Mn2–Mn2 pairs at 6.47 Å and all of the Mn1–Mn1 pairs at 7.12 Å", "energy_meV_per_magnetic_atom": 11.4}]}, "ground_state": {"method": "r²SCAN+rVV10", "program": "dft", "energy_above_hull_meV_per_atom": 56}, "notes_on_the_results": {"notes": ["By their coarse meshes of k-points, the list's energies can be several meV off.", "Spins are opposed in all of the Mn1–Mn2 pairs at 3.64 Å and in none of the Mn1–Mn1 pairs at 3.85 Å. The spins form alternating (1 0 −2) layers, 1.9 Å apart.", "This is the lowest state found from 20 collinear starts. The list's distances and energies, per Mn, are from rougher runs with fewer k-points, on the structure relaxed from parallel spins. With the two compared states relaxed and with the full k-points, this state lies 7.4 meV per Mn below parallel spins. The list leaves out further states, from +13.3 up.", "This order ends lower than in the list, after a relaxation that strains the crystal by up to 1.2% and shifts atoms by up to 0.12 Å."]}}